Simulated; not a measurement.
{"formula": "Ba6Sc2W3O18", "space_group": "R-3m", "property": "orbital make-up of the electronic states", "method": {"name": "r²SCAN, with Löwdin's projections of the states", "program": "our DFT code", "known_error": "In our tests on 61 crystals, our DFT code and VASP agreed within 0.05 eV on a centre and 1 point on a share nine times in ten, but another choice of orbitals often changes a share by 10 to 60% of itself, and typically moves a centre by 0.1 eV, or by 0.3 for an early metal's d and 0.7 for a metal's p."}, "notes": ["Our DFT code projects the states on free atoms' orbitals, made orthogonal by Löwdin's method, and our own script averages over energy, so counts and shares are approximate.", "A shell's centre is the mean energy of the middle 80% of its filled states, over all its element's atoms, and its marks are the means around their 10% and 90% points. Its count includes its share of the bonds, so a formally empty shell has one too.", "What a shell has below the lowest energy that is counted, as in the 2s bands of N, O and F, is left out, so its count can be short.", "Energies are from the valence-band top, and states are counted down to −12 eV, or −17 for Ba 5p. A shell may have gaps between its marks, so its centre is a mean and needn't be a level. Weight in a distant band can pull a mark far out, and the centre too.", "The shares of the highest filled and the lowest empty state are means over any states that are degenerate with them. Those within 0.3 eV can differ, since a flatter band nearby can outweigh that state.", "The rest of the states lies in shells that aren't named, such as most elements' outer s, or in no orbital, as between the atoms. Most metals' empty p shells aren't projected on, so their neighbours' counts and shares take in part of that weight.", "The empty d shell of Ba is projected on for the shares, and not for the counts.", "The d shells of Ba and Sc are wide enough to take in part of the neighbours' states, so their weight in the filled states can be too high.", "These states are calculated without spin–orbit coupling, which would split Ba 5p and W 5d.", "The remaining notes are on the crystal's structure and ground state.", "In a wide-gap oxide of Ti, V, Nb, Ta, Mo or W, the gap in r²SCAN is typically 0 to 15% below the measured edge of absorption, by our tests."], "values": {"filled_shells": {"Ba 5p": {"electrons_per_atom": 5.9, "centre_eV": -10.36, "lower_mark_eV": -10.9, "upper_mark_eV": -9.0}, "Sc 3d": {"electrons_per_atom": 1.3, "centre_eV": -2.37, "lower_mark_eV": -5.1, "upper_mark_eV": -0.9}, "W 5d": {"electrons_per_atom": 3.1, "centre_eV": -3.96, "lower_mark_eV": -4.8, "upper_mark_eV": -3.3}, "O 2p": {"electrons_per_atom": 5.1, "centre_eV": -2.0, "lower_mark_eV": -4.3, "upper_mark_eV": -0.5}}, "shares_within_0.3_eV_of_the_valence_band_top_percent": {"O 2p": 96, "Ba 5d": 2, "the rest": 2}, "shares_within_0.3_eV_of_the_conduction_band_bottom_percent": {"W 5d": 56, "O 2p": 22, "Sc 3d": 14, "Ba 5d": 6, "the rest": 3}, "shares_of_the_highest_filled_state_percent": {"O 2p": 99, "the rest": 1}, "shares_of_the_lowest_empty_state_percent": {"W 5d": 59, "O 2p": 18, "Sc 3d": 13, "Ba 5d": 6, "the rest": 3}}, "structure": {"cell": {"a": 5.783, "c": 42.247}, "sites": [["Ba", "6c", 0, 0, 0.0858], ["Ba", "6c", 0, 0, 0.1883], ["Ba", "6c", 0, 0, 0.3627], ["Sc", "6c", 0, 0, 0.2752], ["W", "3a", 0, 0, 0], ["W", "6c", 0, 0, 0.4477], ["O", "18h", 0.1581, 0.8419, 0.9738], ["O", "18h", 0.1593, 0.8407, 0.4169], ["O", "18h", 0.1588, 0.8412, 0.5309]], "relaxed_in": "r²SCAN", "starting_structure": "a guess, made by putting other elements into another crystal's structure, and relaxing or resizing it with learned potentials"}, "ground_state": {"method": "r²SCAN", "program": "our DFT code", "energy_above_hull_meV_per_atom": 0, "magnetic_order": "none"}, "notes_on_the_results": {"notes": ["The highest energy at which Ba 5p holds most of the states is −9.91 eV, and the next band begins 4.80 eV above that."]}, "run_times": {"this_property": ["Our DFT code, r²SCAN single point with density of states, 2 runs (29 atoms, 5×5×5 k-mesh, 11×11×11 k-mesh for the density of states): 63 to 65 s each on 16 vCPUs (AMD EPYC).", "Of these, the runs added for the analysis of the shells (methods run: r²SCAN) used 17 vCPU-minutes.", "Of these, the runs added for the analysis of the band edges (methods run: r²SCAN) used 17 vCPU-minutes.", "A calculation may also rest on runs that weren't added for it."]}}